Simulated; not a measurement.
{"series": "Thermal ALD from TiI4 and SiH3Cl", "what_changes": "the film or its face", "about": "These values are gathered from the members' own records, and the series may have further members that aren't given here. A pair of members is compared in the methods that have both. The methods disagree on it if two put it in opposite orders, each by more than any stated margin, and it's otherwise too close to tell if one is within that margin. Signs are counted likewise. A percentage is null where the mean size is within the margin. Agreement between methods doesn't show that they're right.", "quantities": [{"quantity": "the lowest temperature at which the film grows, limited or not, in K", "methods_and_checks": ["Our own mean-field simulations of thermal ALD on one face of the film, every 25 °C from 50 to 650 °C, with rate constants from plane-wave DFT: rev-vdW-DF2's structures and vibrations, and each functional's single points. The model has only the film's own surface and buries free carbon only where a quantity says so, so it can miss the decomposition that ends a real window. It assumes that by-products never return, so that an uphill cycle can run, that a dose of Si or B limits itself, and that just one layer of a compound film can react in a cycle, and mixes freely. It also assumes that H and a co-reactant's own species don't crowd the precursor's, though in DFT's layers they do. Many windows rest on that, so a note gives rev-vdW-DF2's value with shared crowding where it differs. Each cycle has its own list of steps, whose choice can change a carbon-bearing precursor's growth hundreds of times, and decide whether there is any. A full layer can jam, since a step's products need their whole size in it, which can give a false lack of growth. Growth counts as the film's where it's near its composition, the precursor doesn't go on depositing with its residues, and no one foreign solid stays favoured, with over one atom a nm² of its foreign elements on the face, through all the doses (in unlimited growth, the precursor's) of the last cycle, or of most of the last ones where they swing. One usually is after some dose, so a real film may be impure. Growth doesn't count as self-limited where a longer dose of the precursor, or of a co-reactant with Al or Zn, was found to raise the deposit steeply, to several layers. All four functionals put every checked deposition from a halide, a carbonyl or RuO4 too far uphill, by about half of its enthalpy's mean size, so a lack of growth, or etching, may be false even where they agree. This model missed our pass mark against published processes (70% of each outcome right, and temperatures within 50 K, better than guessing their median and 75% in order). So did an earlier version, whose cases guided its changes. It ran at its own doses, on flat faces, and is fitted to no case, but wasn't built blind to any. Growth counted, self-limited or not, at any temperature that the paper tried, unless one foreign solid stayed favoured. The figures are rev-vdW-DF2's. Its new cases are too few for a pass. Of 6 processes that grew the metal, it grew it in 3, but all of those are just old cases with one more dose. In 6 that grew an oxide or a nitride, it grew no metal, but nothing else either. For 7 precursors, its temperatures of decomposition were a mean 219 K from the published ones (42% of the absolute temperature; +162 K with its sign), or 120 K (23%; +40 K) if their carbon can become graphite, against 85 K for guessing their median. Many of the published ones are only upper bounds, and one is disputed. On the old cases, which are no test of the changes, it grew the metal in 19 of the 24 that did (RPBE in 4, and rev-vdW-DF2 in 2 if every adsorbate crowds every other), and wrongly in 3 of the 11 that didn't. It was off by 78 K (16%; +58 K) in 18 lowest reported temperatures of growth, against 47 K for guessing, and by 267 K (50%; +255 K) in 8 of decomposition, or 126 K (24%; +37 K) with graphite, against 86 K. Temperatures outside 50 to 650 °C count as those ends, and without graphite 9 of the 15 precursors didn't decompose below 650 °C. Most of the processes that grew the metal burn the ligands of Ru, Rh or Ir, and none confirms the model's growth from a chloride, or of a silicide or an aluminide. The model also missed our pass mark on published processes for Co, Cu, Ni, Pt, W and four nitrides, with no silicide or aluminide among them. They were listed beforehand, but the model was then changed after runs on closely related cycles, and a few weren't calculated. In rev-vdW-DF2 it grew the metal in 13 of 15 that did (7 if every adsorbate crowds every other, and 4 in RPBE), though two of those were only a Cu precursor's own decomposition. The count stayed at 13 until more of nitrogen's steps were added, which made it 14, but that came after these results had been seen, so the gain is no test. It grew the metal in just 2 of 12 more that had been set aside as poorer tests. It grew a conducting nitride in 2 of 10 that did, and only from 450 °C. Of 28 that gave an oxide, another nitride or nothing, it wrongly grew the conductor in 11 (4 with that crowding), and nothing in 14. With O₂ or O₃ as the only co-reactant, all 12 processes of Co, Cu, Ni and W really gave oxides, but it gave the metal in 7. It was off by a mean 122 K (23% of the absolute temperature; +89 K with its sign) in 11 lowest reported temperatures of growth, most of all on the nitrides, against 79 K for guessing their median. In 11 temperatures of decomposition, many only bounds and none on Cu or Ni, it was off by 264 K (51%; +264 K), or 135 K (26%; +84 K) with graphite, against 66 K. Those figures count as 650 °C the 2 that didn't grow below that, and the 7 that didn't decompose (1 with graphite)."], "members": [{"member": "C49-TiSi₂(021)", "note": "None up to 923 K in RPBE. With shared crowding, 573 K. Up to 400 °C the film is etched as TiI3 (which is assumed to be as volatile as TiBr3) in only some functionals (400 °C in RPBE), so that may be their error.", "rev-vdW-DF2": 498.0, "r²SCAN+rVV10": 573.0, "optB88-vdW": 498.0}, {"member": "C54-TiSi₂(111)", "note": "None up to 923 K in RPBE. With shared crowding, none. Near or below the simulated amounts of Si*, DFT's layers rebuild the face or react, so their saturation is unsure, and a real face may go on reacting.", "rev-vdW-DF2": 623.0, "r²SCAN+rVV10": 698.0, "optB88-vdW": 573.0}, {"member": "C54-TiSi₂(131)", "note": "With shared crowding, none. That rate is an upper bound, and the pressure can be several powers of ten off, so any etching, onset or end of growth there is unsure. Up to 400 °C the film is etched as TiI3 (which is assumed to be as volatile as TiBr3) in only some functionals (375 to 400 °C in RPBE), so that may be their error. Near or below the simulated amounts of Si*, DFT's layers rebuild the face or react, so their saturation is unsure, and a real face may go on reacting.", "rev-vdW-DF2": 548.0, "r²SCAN+rVV10": 748.0, "optB88-vdW": 748.0, "RPBE": 548.0}, {"member": "TiSi(210)", "note": "None up to 923 K in rev-vdW-DF2, r²SCAN+rVV10, optB88-vdW and RPBE. "}, {"member": "Ti₅Si₃(0001)", "note": "None up to 923 K in rev-vdW-DF2, r²SCAN+rVV10, optB88-vdW and RPBE. Up to 400 °C the film is etched as TiI3 (which is assumed to be as volatile as TiBr3) in only some functionals (400 °C in RPBE), so that may be their error."}], "agreement": {"margin": 25.0, "all methods but RPBE": {"on_each_member's_sign": {"agree": 3, "disagree": 0}, "on_each_pair's_order": {"agree": 2, "disagree": 1}}, "all methods": {"on_each_member's_sign": {"agree": 3, "disagree": 0}, "on_each_pair's_order": {"agree": 2, "disagree": 1}}, "r²SCAN+rVV10 against rev-vdW-DF2": {"on_each_member's_sign": {"agree": 3, "disagree": 0}, "on_each_pair's_order": {"agree": 2, "disagree": 1}, "mean_difference": 117.0, "mean_absolute_difference_as_percent_of_the_mean_size": 21.0}, "optB88-vdW against rev-vdW-DF2": {"on_each_member's_sign": {"agree": 3, "disagree": 0}, "on_each_pair's_order": {"agree": 2, "disagree": 1}, "mean_absolute_difference_as_percent_of_the_mean_size": 15.0}}}, {"quantity": "the width of the film's window of self-limited growth up to 400 °C, in K (25 for each temperature in it)", "methods_and_checks": ["Our own mean-field simulations of thermal ALD on one face of the film, every 25 °C from 50 to 650 °C, with rate constants from plane-wave DFT: rev-vdW-DF2's structures and vibrations, and each functional's single points. The model has only the film's own surface and buries free carbon only where a quantity says so, so it can miss the decomposition that ends a real window. It assumes that by-products never return, so that an uphill cycle can run, that a dose of Si or B limits itself, and that just one layer of a compound film can react in a cycle, and mixes freely. It also assumes that H and a co-reactant's own species don't crowd the precursor's, though in DFT's layers they do. Many windows rest on that, so a note gives rev-vdW-DF2's value with shared crowding where it differs. Each cycle has its own list of steps, whose choice can change a carbon-bearing precursor's growth hundreds of times, and decide whether there is any. A full layer can jam, since a step's products need their whole size in it, which can give a false lack of growth. Growth counts as the film's where it's near its composition, the precursor doesn't go on depositing with its residues, and no one foreign solid stays favoured, with over one atom a nm² of its foreign elements on the face, through all the doses (in unlimited growth, the precursor's) of the last cycle, or of most of the last ones where they swing. One usually is after some dose, so a real film may be impure. Growth doesn't count as self-limited where a longer dose of the precursor, or of a co-reactant with Al or Zn, was found to raise the deposit steeply, to several layers. All four functionals put every checked deposition from a halide, a carbonyl or RuO4 too far uphill, by about half of its enthalpy's mean size, so a lack of growth, or etching, may be false even where they agree. This model missed our pass mark against published processes (70% of each outcome right, and temperatures within 50 K, better than guessing their median and 75% in order). So did an earlier version, whose cases guided its changes. It ran at its own doses, on flat faces, and is fitted to no case, but wasn't built blind to any. Growth counted, self-limited or not, at any temperature that the paper tried, unless one foreign solid stayed favoured. The figures are rev-vdW-DF2's. Its new cases are too few for a pass. Of 6 processes that grew the metal, it grew it in 3, but all of those are just old cases with one more dose. In 6 that grew an oxide or a nitride, it grew no metal, but nothing else either. For 7 precursors, its temperatures of decomposition were a mean 219 K from the published ones (42% of the absolute temperature; +162 K with its sign), or 120 K (23%; +40 K) if their carbon can become graphite, against 85 K for guessing their median. Many of the published ones are only upper bounds, and one is disputed. On the old cases, which are no test of the changes, it grew the metal in 19 of the 24 that did (RPBE in 4, and rev-vdW-DF2 in 2 if every adsorbate crowds every other), and wrongly in 3 of the 11 that didn't. It was off by 78 K (16%; +58 K) in 18 lowest reported temperatures of growth, against 47 K for guessing, and by 267 K (50%; +255 K) in 8 of decomposition, or 126 K (24%; +37 K) with graphite, against 86 K. Temperatures outside 50 to 650 °C count as those ends, and without graphite 9 of the 15 precursors didn't decompose below 650 °C. Most of the processes that grew the metal burn the ligands of Ru, Rh or Ir, and none confirms the model's growth from a chloride, or of a silicide or an aluminide. The model also missed our pass mark on published processes for Co, Cu, Ni, Pt, W and four nitrides, with no silicide or aluminide among them. They were listed beforehand, but the model was then changed after runs on closely related cycles, and a few weren't calculated. In rev-vdW-DF2 it grew the metal in 13 of 15 that did (7 if every adsorbate crowds every other, and 4 in RPBE), though two of those were only a Cu precursor's own decomposition. The count stayed at 13 until more of nitrogen's steps were added, which made it 14, but that came after these results had been seen, so the gain is no test. It grew the metal in just 2 of 12 more that had been set aside as poorer tests. It grew a conducting nitride in 2 of 10 that did, and only from 450 °C. Of 28 that gave an oxide, another nitride or nothing, it wrongly grew the conductor in 11 (4 with that crowding), and nothing in 14. With O₂ or O₃ as the only co-reactant, all 12 processes of Co, Cu, Ni and W really gave oxides, but it gave the metal in 7. It was off by a mean 122 K (23% of the absolute temperature; +89 K with its sign) in 11 lowest reported temperatures of growth, most of all on the nitrides, against 79 K for guessing their median. In 11 temperatures of decomposition, many only bounds and none on Cu or Ni, it was off by 264 K (51%; +264 K), or 135 K (26%; +84 K) with graphite, against 66 K. Those figures count as 650 °C the 2 that didn't grow below that, and the 7 that didn't decompose (1 with graphite)."], "members": [{"member": "C49-TiSi₂(021)", "note": "Up to 400 °C the film is etched as TiI3 (which is assumed to be as volatile as TiBr3) in only some functionals (400 °C in RPBE), so that may be their error.", "RPBE": 0.0}, {"member": "C54-TiSi₂(111)", "note": "With shared crowding, 0 K. Near or below the simulated amounts of Si*, DFT's layers rebuild the face or react, so their saturation is unsure, and a real face may go on reacting.", "rev-vdW-DF2": 75.0, "r²SCAN+rVV10": 0.0, "RPBE": 0.0}, {"member": "C54-TiSi₂(131)", "note": "With shared crowding, 0 K. That rate is an upper bound, and the pressure can be several powers of ten off, so any etching, onset or end of growth there is unsure. Up to 400 °C the film is etched as TiI3 (which is assumed to be as volatile as TiBr3) in only some functionals (375 to 400 °C in RPBE), so that may be their error. Near or below the simulated amounts of Si*, DFT's layers rebuild the face or react, so their saturation is unsure, and a real face may go on reacting.", "r²SCAN+rVV10": 0.0, "optB88-vdW": 0.0}, {"member": "TiSi(210)", "rev-vdW-DF2": 0.0, "r²SCAN+rVV10": 0.0, "optB88-vdW": 0.0, "RPBE": 0.0}, {"member": "Ti₅Si₃(0001)", "note": "Up to 400 °C the film is etched as TiI3 (which is assumed to be as volatile as TiBr3) in only some functionals (400 °C in RPBE), so that may be their error.", "rev-vdW-DF2": 0.0, "r²SCAN+rVV10": 0.0, "optB88-vdW": 0.0, "RPBE": 0.0}]}]}